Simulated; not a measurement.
{"series": "Wet etching by HF₂⁻, with 3 further water molecules: Si–OH, with OH or OSiH₃ on the centre", "what_changes": "the number of OSiH₃ groups on the centre", "about": "These values are gathered from the members' own records, and the series may have further members that aren't given here. A pair of members is compared in the methods that have both. The methods disagree on it if two put it in opposite orders, each by more than any stated margin, and it's otherwise too close to tell if one is within that margin. Signs are counted likewise. A percentage is null where the mean size is within the margin. Agreement between methods doesn't show that they're right.", "quantities": [{"quantity": "the free-energy barrier at 25 °C, in kJ/mol, as the largest rise from the separate reactants, their complex or an intermediate", "methods_and_checks": ["Each cluster is a free molecule, whose name gives the bond that breaks after a dash, or as atoms 1 and 2 of its SMILES, and one step's rate isn't a film's etch rate. The functionals' values are def2-TZVPD single points by PySCF 2.15.1, in SMD water unless another continuum is named, on B3LYP-D4's structures, which a learned potential proposed, and with B3LYP-D4's vibrations. Any CCSD(T) is Psi4 1.11's DLPNO, with MP2's correction to the basis limit and ωB97M-V's solvation. The separate reactants are the cluster alone, and the etchant with its waters, each at 1 mol/L but for water, which is pure. Every method's barrier is along the path whose top is the lowest found by ωB97M-V, though it may start from a minimum beside that path, and every method's highest free energy is on that same path, which needn't be the lowest by the other methods. These calculations missed their check against measurements. ωB97M-V's barriers are 13 kJ/mol (17%) off on average for molecules in water, and order 49 of 53 clearly different pairs rightly, but its differences are about as far off as the measured ones are large. Against films' etch rates it's 27 kJ/mol (30%) off for Si, Ge and their compounds, and 44 (54%) too low for metals' oxides. It orders only 24 of 35 clear pairs of films rightly, and wrongly makes nitride faster than silica in dilute HF, and Ge slower than Si in H₂O₂."], "members": [{"member": "Si(OH)₃–OH", "note": "Associative.", "ωB97M-V": 58.9, "PBE0-D3(BJ)": 58.7, "r²SCAN-D4": 46.6, "LC-ωPBE-D3(BJ)": 65.2, "CCSD(T)": 69.6, "ωB97M-V in C-PCM": 56.3}, {"member": "Si(OSiH₃)(OH)₂–OH", "note": "Associative.", "ωB97M-V": 55.9, "PBE0-D3(BJ)": 55.7, "r²SCAN-D4": 43.9, "LC-ωPBE-D3(BJ)": 62.5, "CCSD(T)": 68.5, "ωB97M-V in C-PCM": 52.2}, {"member": "Si(OSiH₃)₂(OH)–OH", "note": "Associative.", "ωB97M-V": 59.0, "PBE0-D3(BJ)": 62.6, "LC-ωPBE-D3(BJ)": 68.1, "CCSD(T)": 69.2, "ωB97M-V in C-PCM": 57.2}, {"member": "Si(OSiH₃)₃–OH", "note": "Associative.", "ωB97M-V": 56.4, "PBE0-D3(BJ)": 62.9, "r²SCAN-D4": 50.1, "LC-ωPBE-D3(BJ)": 67.1, "CCSD(T)": 72.7, "ωB97M-V in C-PCM": 56.5}]}, {"quantity": "the path's highest free energy above the separate reactants at 25 °C, in kJ/mol", "methods_and_checks": ["Each cluster is a free molecule, whose name gives the bond that breaks after a dash, or as atoms 1 and 2 of its SMILES, and one step's rate isn't a film's etch rate. The functionals' values are def2-TZVPD single points by PySCF 2.15.1, in SMD water unless another continuum is named, on B3LYP-D4's structures, which a learned potential proposed, and with B3LYP-D4's vibrations. Any CCSD(T) is Psi4 1.11's DLPNO, with MP2's correction to the basis limit and ωB97M-V's solvation. The separate reactants are the cluster alone, and the etchant with its waters, each at 1 mol/L but for water, which is pure. Every method's barrier is along the path whose top is the lowest found by ωB97M-V, though it may start from a minimum beside that path, and every method's highest free energy is on that same path, which needn't be the lowest by the other methods. These calculations missed their check against measurements. ωB97M-V's barriers are 13 kJ/mol (17%) off on average for molecules in water, and order 49 of 53 clearly different pairs rightly, but its differences are about as far off as the measured ones are large. Against films' etch rates it's 27 kJ/mol (30%) off for Si, Ge and their compounds, and 44 (54%) too low for metals' oxides. It orders only 24 of 35 clear pairs of films rightly, and wrongly makes nitride faster than silica in dilute HF, and Ge slower than Si in H₂O₂."], "members": [{"member": "Si(OH)₃–OH", "ωB97M-V": 58.9, "PBE0-D3(BJ)": 58.7, "r²SCAN-D4": 46.6, "LC-ωPBE-D3(BJ)": 65.2, "CCSD(T)": 69.6, "ωB97M-V in C-PCM": 56.3}, {"member": "Si(OSiH₃)(OH)₂–OH", "ωB97M-V": 55.9, "PBE0-D3(BJ)": 55.7, "r²SCAN-D4": 42.5, "LC-ωPBE-D3(BJ)": 62.5, "CCSD(T)": 68.5, "ωB97M-V in C-PCM": 52.2}, {"member": "Si(OSiH₃)₂(OH)–OH", "ωB97M-V": 59.0, "PBE0-D3(BJ)": 62.6, "LC-ωPBE-D3(BJ)": 68.1, "CCSD(T)": 69.2, "ωB97M-V in C-PCM": 57.2}, {"member": "Si(OSiH₃)₃–OH", "ωB97M-V": 56.4, "PBE0-D3(BJ)": 62.9, "r²SCAN-D4": 50.1, "LC-ωPBE-D3(BJ)": 67.1, "CCSD(T)": 72.7, "ωB97M-V in C-PCM": 56.5}]}]}